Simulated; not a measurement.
{"series": "Ordered monolayers: R = 12,12,12-trifluorododecyl; bare α-Al₂O₃(0001); 3.83 molecules per nm²", "what_changes": "the head", "about": "These values are gathered from the members' own records, and the series may have further members that aren't given here. A pair of members is compared in the methods that have both. The methods disagree on it if two put it in opposite orders, each by more than any stated margin, and it's otherwise too close to tell if one is within that margin. Signs are counted likewise. A percentage is null where the mean size is within the margin. Agreement between methods doesn't show that they're right.", "quantities": [{"quantity": "the energy of the equation, per molecule, in eV", "members": [{"member": "R–COOH → RCOO* + H*", "note": "One of the face's Al has moved by 0.8 Å under the layer, and the values include that change of the face. ", "rev-vdW-DF2": -3.34, "r²SCAN+rVV10": -3.46, "optB88-vdW": -3.86, "BEEF-vdW": -3.05}, {"member": "R–PO(OH)₂ → RPO₃H* + H*", "note": "One of the face's Al has moved by 1.1 Å under the layer, and the values include that change of the face.", "rev-vdW-DF2": -4.4, "r²SCAN+rVV10": -4.63, "optB88-vdW": -5.0, "BEEF-vdW": -3.91}, {"member": "R–SH → RS* + H*", "note": "Protons moved as it relaxed. In each cell the molecules have given 2 to the face, where by the equation they give 3. The values are of the relaxed structure. One of the face's Al has moved by 0.8 Å under the layer, and the values include that change of the face. ", "rev-vdW-DF2": -2.42, "r²SCAN+rVV10": -2.54, "optB88-vdW": -2.9, "BEEF-vdW": -2.13}], "agreement": {"margin": 0.1, "r²SCAN+rVV10 against rev-vdW-DF2": {"on_each_member's_sign": {"agree": 3, "disagree": 0}, "on_each_pair's_order": {"agree": 3, "disagree": 0}, "mean_difference": -0.157, "mean_absolute_difference_as_percent_of_the_mean_size": 4.6, "mean_absolute_difference_in_changes_between_members_as_percent_of_their_mean_size": 5.6}, "optB88-vdW against rev-vdW-DF2": {"on_each_member's_sign": {"agree": 3, "disagree": 0}, "on_each_pair's_order": {"agree": 3, "disagree": 0}, "mean_difference": -0.533, "mean_absolute_difference_as_percent_of_the_mean_size": 15.7, "mean_absolute_difference_in_changes_between_members_as_percent_of_their_mean_size": 6.1}, "BEEF-vdW against rev-vdW-DF2": {"on_each_member's_sign": {"agree": 3, "disagree": 0}, "on_each_pair's_order": {"agree": 3, "disagree": 0}, "mean_difference": 0.357, "mean_absolute_difference_as_percent_of_the_mean_size": 10.5, "mean_absolute_difference_in_changes_between_members_as_percent_of_their_mean_size": 10.1}}}, {"quantity": "the change of work function, in eV"}]}